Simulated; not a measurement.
{"formula": "Zr2GaTe", "space_group": "Cmcm", "property": "Bader charges", "method": {"name": "r²SCAN+rVV10, with Bader's analysis of the density", "program": "our DFT code", "known_error": "In our tests on over 100 crystals, our DFT code's and VASP's mean charges of an element differed by 0.01 e in the median, and by about 0.3 e at most, in perchlorates, where our DFT code's match a calculation with all the electrons."}, "notes": ["Sites are numbered by element in the order of the structure's list, and are given only where an element's atoms differ by 0.05 e or more.", "A Bader charge is not an oxidation state: in a salt it's usually smaller, and in an alloy it also counts how the atoms share the space.", "Our own script averages the atoms' charges, and gives any maximum of the density on a bond between two like atoms of a non-metal or metalloid to those atoms.", "Electrons between the atoms, as in an electride, count as an atom's unless the density has a maximum there.", "The values leave out spin–orbit coupling."], "structure": {"cell": {"a": 3.808, "b": 24.277, "c": 3.834}, "sites": [["Zr", "4c", 0, 0.0645, 0.25], ["Zr", "4c", 0, 0.3548, 0.25], ["Ga", "4c", 0, 0.4677, 0.25], ["Te", "4c", 0, 0.1915, 0.25]], "relaxed_in": "r²SCAN+rVV10", "starting_structure": "a guess, made by putting other elements into another crystal's structure, and relaxing or resizing it with learned potentials"}, "values": {"mean_charges_e": {"Zr": 1.2, "Ga": -1.24, "Te": -1.17}, "charges_of_unlike_sites_e": {"Zr1": 1.27, "Zr2": 1.14}, "mean_basin_volumes_Å3": {"Zr": 17.2, "Ga": 20.5, "Te": 33.8}}, "ground_state": {"method": "r²SCAN+rVV10", "program": "our DFT code", "energy_above_hull_meV_per_atom": 0, "magnetic_order": "none"}, "run_times": {"this_property": ["Our DFT code, r²SCAN+rVV10 single point with Bader charges (8 atoms, 640 k-points): 13 s on 16 vCPUs (AMD EPYC)."]}}